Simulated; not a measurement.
{"title": "Mo dissolved in Ta₅N₆", "series": ["Guests in Ta₅N₆, between the sites", "Guests in Ta₅N₆, on the Ta site", "Mo in conducting nitrides, between the sites", "Mo in conducting nitrides, on a metal's site"], "method": "Plane-wave PAW DFT in our DFT code, in a neutral periodic cell of the ideal crystal, of fixed size, at 0 K, with no zero-point energy or spin–orbit coupling. The learned potentials PET-MAD-S 1.6 and PET-OMat-S 1.0 proposed starting structures, and give none of the values. r²SCAN relaxed them with quicker settings: a 2×2×1 k-mesh, a smearing of 0.2 eV, coarser grids, larger cores for a host's late metals, and plane waves that fade out around 390 eV. r²SCAN's energies are single points at those structures, on a 7×7×3 mesh (interpolated from a coarser one) with that cutoff at 510 eV and a search for lower electronic and magnetic states, and are extrapolated from a smearing of 0.1 eV to none. PBEsol, RPBE and optB86b-vdW gave single points on the coarse mesh, with spin only where r²SCAN has moments and with those structures stretched to each one's own lattice, and take r²SCAN's correction for the mesh. Tantalum has 13 valence electrons.", "definitions": "A solution energy is that of putting one guest atom in the crystal, and is positive where that costs energy. The guest comes from body-centred cubic Mo. A removed host atom joins its own pure element (body-centred cubic Ta; N₂ gas), so energies for different sites aren't for one equilibrium. A relaxation volume is by how much the defect would swell the crystal at a fixed shape (which the bulk modulus also assumes), from the cell's pressure. The strain energy is roughly what that swelling would take off the solution energy, and hasn't been taken off.", "known_errors": "These solution energies haven't been checked against measurements. In tests, a final mesh 1.6 times as dense moved 9 solution energies by 0.03 eV on average (0.9% of their size, and 0.06 eV at most). Cells of twice the size moved 15 solution energies by 0.05 eV on average (1.4% of their size, and 0.19 eV at most). VASP in our DFT code's place moved 9 solution energies by 0.01 eV on average (0.3% of their size, and 0.03 eV at most).", "host": {"name": "Ta₅N₆", "structure": "Nb₅N₆ type, with ordered metal vacancies", "space_group": "P6_3/mcm (193)", "r²SCAN lattice constants, Å": [5.186, 5.186, 10.42], "r²SCAN bulk modulus, GPa": 306, "supercell": "176 sites, at least 10.37 Å from their images", "formation energy, eV per atom": {"r²SCAN": -1.3, "PBEsol": -1.31, "RPBE": -0.93, "optB86b-vdW": -1.3}, "r²SCAN mean Bader charges, e": {"Ta": 2.05, "N": -1.71}}, "sites": {"on the Ta site": {"solution energy, eV": {"against pure Ta": {"r²SCAN": 1.17, "PBEsol": 1.57, "RPBE": 1.28, "optB86b-vdW": 1.44}}, "agreement": "r²SCAN, PBEsol, RPBE and optB86b-vdW put it from 1.17 to 1.57 eV, a spread of 34% of r²SCAN's value.", "in r²SCAN": {"guest's nearest atoms' distances, Å": {"N": [2.2, 2.2, 2.2, 2.2, 2.2, 2.2], "Ta": [2.75, 2.75, 2.76]}, "guest's Bader charge, e": 1.31, "guest's Bader volume, Å³": 12.0, "guest's moment, μB": 0.0, "relaxation volume, Å³": 0.9, "those distances in the perfect crystal, Å": {"N": [2.13, 2.13, 2.13, 2.13, 2.13, 2.13]}, "guest's distance from the site, Å": 0.0, "largest move of a host atom, Å": 0.25, "strain energy of the fixed cell, eV": 0.0, "atoms around the guest (x y z from it, Å)": "N 0.85 -1.50 -1.36; N -0.88 1.49 1.36; N 1.73 0.01 1.36; N -1.73 0.02 -1.36; N 0.87 1.49 -1.36; N -0.86 -1.50 1.36; Ta 2.38 1.37 0.00; Ta 0.00 -2.75 0.00; Ta -2.39 1.38 0.00; Ta -0.91 -1.50 -2.64; Ta 0.84 1.54 2.64; Ta 1.75 -0.03 -2.64; Ta 0.90 -1.50 2.64; Ta -0.85 1.54 -2.64; Ta -1.75 -0.03 2.64", "each Wyckoff site's energy over the lowest, with the quicker settings, eV": [["4d", 0.0], ["6g", 0.54]]}}, "added, as an interstitial": {"solution energy, eV": {"r²SCAN": 2.66, "PBEsol": 2.45, "RPBE": 2.9, "optB86b-vdW": 2.44}, "agreement": "r²SCAN, PBEsol, RPBE and optB86b-vdW put it from 2.44 to 2.90 eV, a spread of 17% of r²SCAN's value.", "in r²SCAN": {"form": "The guest lies off the sites, 2.0 Å from the nearest.", "guest's nearest atoms' distances, Å": {"N": [2.13, 2.15, 2.16, 2.26, 2.27, 2.31], "Ta": [2.69, 2.72]}, "guest's Bader charge, e": 1.18, "guest's Bader volume, Å³": 11.7, "guest's moment, μB": 0.0, "relaxation volume, Å³": 7.7, "atoms around the guest (x y z from it, Å)": "N 1.57 -0.01 1.44; N 0.61 1.50 -1.41; N 0.61 -1.54 -1.39; N -1.10 1.49 1.28; N -1.10 -1.52 1.28; N -1.96 -0.02 -1.22; Ta 2.25 1.48 0.00; Ta 2.27 -1.49 0.00; Ta -0.16 2.94 0.03; Ta -0.18 -3.00 0.04; Ta 1.44 -0.02 -2.72; Ta 0.63 1.46 2.73; Ta 0.63 -1.48 2.73; Ta -1.11 1.45 -2.68; Ta -1.11 -1.49 -2.67; Ta -1.91 -0.01 2.66; Ta -2.97 1.56 -0.01; Ta -2.98 -1.59 -0.01; N 3.11 -0.02 -1.33", "strain energy of the fixed cell, eV": 0.03}}}, "notes_on_the_results": {"doubts": ["In r²SCAN this ideal crystal would gain by forming vacancies at any chemical potentials, so a real one probably differs from it, and nothing is given for an equilibrium."]}, "run_times": ["r²SCAN relaxation of the perfect supercell, in our DFT code (176 atoms): 78 s on 16 vCPUs (AMD EPYC).", "r²SCAN single points at the full cutoff, on the fine mesh with a search for lower electronic states, and on the coarse mesh, in our DFT code, 2 runs (176 atoms): 874 to 936 s each on 32 vCPUs (Intel Xeon).", "single points in PBEsol, RPBE, optB86b-vdW, in our DFT code, 2 runs (176 atoms): 136 to 244 s each on 8 vCPUs (AMD EPYC).", "relaxations of a reference crystal or molecule in each functional, in our DFT code, 8 runs (1 to 22 atoms): 5 to 45 s each on 8 vCPUs (AMD EPYC).", "a search for single sites' forms with the learned potential PET-MAD-S 1.6, which only proposes structures (176 atoms): 296 s on 4 vCPUs (AMD EPYC).", "r²SCAN relaxations of one site, in our DFT code (176 atoms): 1,060 s on 8 vCPUs (AMD EPYC).", "a search for forms and paths with the learned potential PET-MAD-S 1.6, which only proposes structures (177 atoms): 7,503 s on 8 vCPUs (AMD EPYC).", "a stretch of the search for the lowest path, which is many r²SCAN relaxations and elastic bands, in our DFT code, 21 runs (177 atoms): 3 to 7,502 s each on 16 vCPUs (AMD EPYC, Intel Xeon).", "a search for forms and paths with the learned potential PET-OMat-S 1.0, which only proposes structures (177 atoms): 4,584 s on 8 vCPUs (AMD EPYC).", "a stretch of the search for the lowest path, which is many r²SCAN relaxations and elastic bands, in our DFT code (177 atoms): 477 s on one H100.", "r²SCAN single points at the full cutoff, on the fine mesh with a search for lower electronic states, and on the coarse mesh, in our DFT code, 5 runs (177 atoms): 36 to 78 s each on one H100.", "single points in PBEsol, RPBE, optB86b-vdW, in our DFT code (177 atoms): 78 s on one H100.", "single points in HSE06, in our DFT code (177 atoms): 104 s on one H100."]}